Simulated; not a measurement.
{"series": "Vacancies, alone or with a guest, diffusing along the coincidence interface of Al-terminated θ-CuAl2(001) with O-terminated α-quartz SiO2(0001)", "what_changes": "the moving element", "about": "These values are gathered from the members' own records, and the series may have further members that aren't given here. A pair of members is compared in the methods that have both. The methods disagree on it if two put it in opposite orders, each by more than any stated margin, and it's otherwise too close to tell if one is within that margin. Signs are counted likewise. A percentage is null where the mean size is within the margin. Agreement between methods doesn't show that they're right.", "quantities": [{"quantity": "migration barrier in the easiest direction, in eV", "methods_and_checks": ["r²SCAN forms and saddles in the DFT code, from a learned potential's search, with the other methods as single points on those structures, scaled to their own lattices. They're at 0 K, with one defect in a small periodic cell. Each migration barrier counts from the lowest state in its own cell, so an interface that binds the mover can have a higher one than the crystal and still carry more. A migration barrier leaves out the cost of forming the defect. Antisites weren't sought beside a guest, while one of the host's own defects stands for any small group that was found with that atom less or more. Guests weren't tried inside the liner or cap. This sort missed its lab check, of activation energies along wires' interfaces. Differences between liners or caps were off by 0.39 eV, or 128% of their measured size. Real liners and caps are often amorphous, and ours are crystals."], "members": [{"member": "Si in place of Al, with one Al vacancy", "note": "For Si in place of Al, with one Al vacancy, at the interface: in this narrow cell it can travel through its periodic image, by a closed row of displaced atoms or by leaving a part of itself behind, which is no lone defect's route. Such forms, and the hops whose proposed paths do so, were set aside. For Si in place of Al, with one Al vacancy, at the interface: its route along [010] passes a form with an atom on another element's site, and such routes weren't sought systematically. For Si in place of Al, with one Al vacancy, at the interface: its highest hop along [010] moves 3 atoms at once, by 7.2 Å in all, in a cell only 8.5 Å wide, so its barrier may depend on that width.", "PBEsol": 1.9, "RPBE": 2.0}, {"member": "Si in place of Cu, with one Cu vacancy", "note": "For Si in place of Cu, with one Cu vacancy, at the interface: its lowest form has an atom on another element's site, and might come apart. Such forms weren't sought systematically, so other cells may have one that was missed. In r²SCAN, at the relaxations' settings, it lies 0.27 eV under the lowest relaxed form with none, from which its barriers would be that much lower. The relaxed hops of its routes don't pass that form, so its barriers assume equilibrium between the forms, and leaving it may take more. For Si in place of Cu, with one Cu vacancy, at the interface: its route along [010] passes a form with an atom on another element's site, and such routes weren't sought systematically. At the interface a lone Cu vacancy's lowest form has antisites in r²SCAN. Those weren't sought systematically beside the guest, so the pair may be only metastable, and its values don't compare with that vacancy's.", "r²SCAN": 2.62, "PBEsol": 2.44, "RPBE": 2.32}, {"member": "S in place of Al, with one Al vacancy", "note": "For S in place of Al, with one Al vacancy, at the interface: in this narrow cell it can travel through its periodic image, by a closed row of displaced atoms or by leaving a part of itself behind, which is no lone defect's route. Such forms, and the hops whose proposed paths do so, were set aside. For S in place of Al, with one Al vacancy, at the interface: its highest hop along [010] moves 5 atoms at once, by 6.7 Å in all, in a cell only 8.5 Å wide, so its barrier may depend on that width.", "r²SCAN": 1.53, "PBEsol": 1.48}, {"member": "S in place of Cu, with one Cu vacancy", "note": "At the interface its lowest form is Al on Cu and an empty site of Al, which in r²SCAN is 0.11 eV under the lowest listed one with no antisite. In the perfect crystal its lowest form is Al on Cu and an empty site of Cu. For S in place of Cu, with one Cu vacancy, at the interface: in this narrow cell it can travel through its periodic image, by a closed row of displaced atoms or by leaving a part of itself behind, which is no lone defect's route. Such forms, and the hops whose proposed paths do so, were set aside. For S in place of Cu, with one Cu vacancy, at the interface: the host can rebuild around it into a structure that is 0.65 eV lower in r²SCAN, at the relaxations' settings. That was set aside, so its forms here are only metastable, and a route through rebuilt ones might have a lower top. For S in place of Cu, with one Cu vacancy, at the interface: its lowest form has an atom on another element's site, and might come apart. Such forms weren't sought systematically, so other cells may have one that was missed. In r²SCAN, at the relaxations' settings, it lies 0.10 eV under the lowest relaxed form with none, from which its barriers would be that much lower. The relaxed hops of its routes don't pass that form, so its barriers assume equilibrium between the forms, and leaving it may take more. For S in place of Cu, with one Cu vacancy, at the interface: its route along [010] passes a form with an atom on another element's site, and such routes weren't sought systematically. At the interface a lone Cu vacancy's lowest form has antisites in r²SCAN. Those weren't sought systematically beside the guest, so the pair may be only metastable, and its values don't compare with that vacancy's."}, {"member": "Cl in place of Al, with one Al vacancy", "r²SCAN": 3.18, "PBEsol": 2.85, "RPBE": 2.72}, {"member": "Cl in place of Cu, with one Cu vacancy", "note": "In the perfect crystal its lowest form is Al on Cu and an empty site of Cu. For Cl in place of Cu, with one Cu vacancy, at the interface: its route along [010] passes a form with an atom on another element's site, and such routes weren't sought systematically. At the interface a lone Cu vacancy's lowest form has antisites in r²SCAN. Those weren't sought systematically beside the guest, so the pair may be only metastable, and its values don't compare with that vacancy's.", "r²SCAN": 3.03, "RPBE": 2.63}, {"member": "Ti in place of Al, with one Al vacancy", "r²SCAN": 2.26, "PBEsol": 2.26, "RPBE": 1.98}, {"member": "the Cu vacancy", "note": "At the interface its lowest form is Al on Cu and an empty site of Al, which in r²SCAN is 0.33 eV under the lowest listed one with no antisite.", "r²SCAN": 2.04, "PBEsol": 1.73, "RPBE": 1.63}]}, {"quantity": "segregation energy of the lowest state, in eV (negative where it's bound)"}, {"quantity": "migration barrier in the easiest direction less the perfect crystal's, in eV", "methods_and_checks": ["r²SCAN forms and saddles in the DFT code, from a learned potential's search, with the other methods as single points on those structures, scaled to their own lattices. They're at 0 K, with one defect in a small periodic cell. Each migration barrier counts from the lowest state in its own cell, so an interface that binds the mover can have a higher one than the crystal and still carry more. A migration barrier leaves out the cost of forming the defect. Antisites weren't sought beside a guest, while one of the host's own defects stands for any small group that was found with that atom less or more. Guests weren't tried inside the liner or cap. This sort missed its lab check, of activation energies along wires' interfaces. Differences between liners or caps were off by 0.39 eV, or 128% of their measured size. Real liners and caps are often amorphous, and ours are crystals."], "members": [{"member": "Si in place of Al, with one Al vacancy", "note": "For Si in place of Al, with one Al vacancy, at the interface: in this narrow cell it can travel through its periodic image, by a closed row of displaced atoms or by leaving a part of itself behind, which is no lone defect's route. Such forms, and the hops whose proposed paths do so, were set aside. For Si in place of Al, with one Al vacancy, at the interface: its route along [010] passes a form with an atom on another element's site, and such routes weren't sought systematically. For Si in place of Al, with one Al vacancy, at the interface: its highest hop along [010] moves 3 atoms at once, by 7.2 Å in all, in a cell only 8.5 Å wide, so its barrier may depend on that width.", "r²SCAN": 1.38, "PBEsol": 1.12, "RPBE": 1.29}, {"member": "Si in place of Cu, with one Cu vacancy", "note": "For Si in place of Cu, with one Cu vacancy, at the interface: its lowest form has an atom on another element's site, and might come apart. Such forms weren't sought systematically, so other cells may have one that was missed. In r²SCAN, at the relaxations' settings, it lies 0.27 eV under the lowest relaxed form with none, from which its barriers would be that much lower. The relaxed hops of its routes don't pass that form, so its barriers assume equilibrium between the forms, and leaving it may take more. For Si in place of Cu, with one Cu vacancy, at the interface: its route along [010] passes a form with an atom on another element's site, and such routes weren't sought systematically. For Si in place of Cu, with one Cu vacancy, in the perfect crystal: its route in any direction passes a form with an atom on another element's site, and such routes weren't sought systematically. At the interface a lone Cu vacancy's lowest form has antisites in r²SCAN. Those weren't sought systematically beside the guest, so the pair may be only metastable, and its values don't compare with that vacancy's.", "r²SCAN": 1.56, "PBEsol": 1.41, "RPBE": 1.43}, {"member": "S in place of Al, with one Al vacancy", "note": "For S in place of Al, with one Al vacancy, at the interface: in this narrow cell it can travel through its periodic image, by a closed row of displaced atoms or by leaving a part of itself behind, which is no lone defect's route. Such forms, and the hops whose proposed paths do so, were set aside. For S in place of Al, with one Al vacancy, at the interface: its highest hop along [010] moves 5 atoms at once, by 6.7 Å in all, in a cell only 8.5 Å wide, so its barrier may depend on that width.", "r²SCAN": 0.63, "PBEsol": 0.62}, {"member": "S in place of Cu, with one Cu vacancy", "note": "At the interface its lowest form is Al on Cu and an empty site of Al, which in r²SCAN is 0.11 eV under the lowest listed one with no antisite. In the perfect crystal its lowest form is Al on Cu and an empty site of Cu. For S in place of Cu, with one Cu vacancy, at the interface: in this narrow cell it can travel through its periodic image, by a closed row of displaced atoms or by leaving a part of itself behind, which is no lone defect's route. Such forms, and the hops whose proposed paths do so, were set aside. For S in place of Cu, with one Cu vacancy, at the interface: the host can rebuild around it into a structure that is 0.65 eV lower in r²SCAN, at the relaxations' settings. That was set aside, so its forms here are only metastable, and a route through rebuilt ones might have a lower top. For S in place of Cu, with one Cu vacancy, at the interface: its lowest form has an atom on another element's site, and might come apart. Such forms weren't sought systematically, so other cells may have one that was missed. In r²SCAN, at the relaxations' settings, it lies 0.10 eV under the lowest relaxed form with none, from which its barriers would be that much lower. The relaxed hops of its routes don't pass that form, so its barriers assume equilibrium between the forms, and leaving it may take more. For S in place of Cu, with one Cu vacancy, at the interface: its route along [010] passes a form with an atom on another element's site, and such routes weren't sought systematically. For S in place of Cu, with one Cu vacancy, in the perfect crystal: its lowest form has an atom on another element's site, and might come apart. Such forms weren't sought systematically, so other cells may have one that was missed. In r²SCAN, at the relaxations' settings, it lies 1.17 eV under the lowest relaxed form with none, from which its barriers would be that much lower. For S in place of Cu, with one Cu vacancy, in the perfect crystal: its route in any direction passes a form with an atom on another element's site, and such routes weren't sought systematically. At the interface a lone Cu vacancy's lowest form has antisites in r²SCAN. Those weren't sought systematically beside the guest, so the pair may be only metastable, and its values don't compare with that vacancy's."}, {"member": "Cl in place of Al, with one Al vacancy", "r²SCAN": 1.96, "PBEsol": 1.69, "RPBE": 1.61}, {"member": "Cl in place of Cu, with one Cu vacancy", "note": "In the perfect crystal its lowest form is Al on Cu and an empty site of Cu. For Cl in place of Cu, with one Cu vacancy, at the interface: its route along [010] passes a form with an atom on another element's site, and such routes weren't sought systematically. For Cl in place of Cu, with one Cu vacancy, in the perfect crystal: its lowest form has an atom on another element's site, and might come apart. Such forms weren't sought systematically, so other cells may have one that was missed. The relaxed hops of its routes don't pass that form, so its barriers assume equilibrium between the forms, and leaving it may take more. For Cl in place of Cu, with one Cu vacancy, in the perfect crystal: its route in any direction passes a form with an atom on another element's site, and such routes weren't sought systematically. At the interface a lone Cu vacancy's lowest form has antisites in r²SCAN. Those weren't sought systematically beside the guest, so the pair may be only metastable, and its values don't compare with that vacancy's.", "r²SCAN": 1.67, "PBEsol": 1.27, "RPBE": 1.46}, {"member": "Ti in place of Al, with one Al vacancy", "r²SCAN": 0.76, "PBEsol": 0.87, "RPBE": 0.65}, {"member": "the Cu vacancy", "note": "At the interface its lowest form is Al on Cu and an empty site of Al, which in r²SCAN is 0.33 eV under the lowest listed one with no antisite.", "r²SCAN": 1.21, "PBEsol": 0.95, "RPBE": 0.96}]}, {"quantity": "activation energy of that mover's dilute flux in the easiest direction less the perfect crystal's, in eV (with the segregation energy counted)"}]}